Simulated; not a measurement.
{"formula": "Ra2AgF6", "space_group": "Cmce", "property": "effective masses", "method": {"name": "r²SCAN without spin–orbit coupling or phonons, as the bare bands' conductivity masses, averaged over each edge's carriers at 300 K", "program": "The DFT code and BoltzTraP2 26.3.1"}, "notes": ["A carrier's mass is the harmonic mean over directions.", "The distance to the next band is the least at one k-point, among the states within 0.1 eV of the edge.", "A density-of-states mass is that of one band with both spins which would hold as many carriers.", "Spin–orbit coupling on its heavy atoms can change the masses markedly.", "The moments are held in their order, which a real crystal may have lost at 300 K. Another order, even of nearly the same energy, can halve or double a heavy mass.", "Values are capped at 50 mₑ. A heavier mass is only rough, and the interpolation's noise can make it far too light.", "Coordinates of k are in the reciprocal axes of the conventional cell.", "The remaining notes are on the crystal's structure and ground state.", "Nearly all the compounds of Ra from which the hull is built are copies of like elements' compounds, so a missing competing phase is likelier than usual.", "r²SCAN can choose the wrong magnetic order, or give one to a crystal that really has none."], "caution": "Some of these results are doubtful; see the notes after them.", "structure": {"cell": {"a": 16.292, "b": 6.218, "c": 6.163}, "sites": [["Ag", "4a", 0, 0, 0], ["Ra", "8d", 0.3466, 0, 0], ["F", "8d", 0.1275, 0, 0], ["F", "8e", 0.25, 0.252, 0.25], ["F", "8f", 0, 0.1519, 0.3079]], "relaxed_in": "r²SCAN", "starting_structure": "a guess, made by putting other elements into another crystal's structure, with its cell estimated from like compounds, by learned potentials and a fit to DFT's volumes"}, "values": {"electron_mass_mₑ": 5.0, "electron_masses_by_direction_mₑ": {"along b": 3.1, "along c": 3.8, "along a": "over 50"}, "electron_density_of_states_mass_mₑ": 8.1, "effective_density_of_conduction_states_at_300_K_per_cm3": 5.8e+20, "conduction_bottom_at": "near k = (1, 0.37, 0)", "distance_to_the_next_conduction_band_of_its_spin_eV": 0.0, "distance_to_the_conduction_bottom_of_the_other_spin_eV": 3.4, "hole_mass_mₑ": 3.4, "hole_masses_by_direction_mₑ": {"along b": 2.2, "along c": 2.3, "along a": "over 50"}, "hole_density_of_states_mass_mₑ": 5.8, "effective_density_of_valence_states_at_300_K_per_cm3": 3.5e+20, "valence_top_at": "Γ", "distance_to_the_next_valence_band_of_its_spin_eV": 0.0, "distance_to_the_valence_top_of_the_other_spin_eV": 0.28}, "ground_state": {"method": "r²SCAN", "program": "dft", "energy_above_hull_meV_per_atom": 0, "magnetic_order": "ferromagnetic", "kind_of_order_is_decided_in_this_method": false}, "notes_on_the_results": {"notes": ["Electrons, whose edge lies at a point near k = (1, 0.37, 0): 3.07 mₑ along b, 3.84 along c and 83 along a, with a harmonic mean of 5.01. Their density-of-states mass, that of one band with both spins which would hold as many carriers as all their valleys do, is 8.13 mₑ. At the edge's own wavevector, the next band of its spin lies 0.12 eV higher. Among the states within 0.1 eV of the edge, that vertical distance falls to zero. The other spin's edge lies about 3.40 eV higher.", "Holes, whose edge lies at Γ: 2.22 mₑ along b, 2.28 along c and over 590 along a, with a harmonic mean of 3.37. Their density-of-states mass, that of one band with both spins which would hold as many carriers as all their valleys do, is 5.82 mₑ. At the edge's own wavevector, the next band of its spin lies 0.05 eV lower. Among the states within 0.1 eV of the edge, that vertical distance falls to zero. The other spin's edge lies about 0.28 eV lower.", "HSE06 puts the conduction bottom near k = (1, 0.27, 0.06), so the electrons' masses may differ from these.", "The gap of these bands, 1.04 eV, is well under HSE06's, 2.71, so their edges may be other states than the real ones, or have other shapes.", "The remaining notes are on the crystal's structure and ground state.", "The magnetic order is undecided, since the lowest states are too close to rank with confidence.", "Without a U, the gap in r²SCAN of a compound with moments on an open d shell can be several times too narrow."], "on_the_method": {"known_error": "We have no test on magnets or on bands as narrow as its electrons' and holes', whose masses depend strongly on the functional, and whose real carriers often hop as small polarons."}}, "run_times": {"this_property": ["r²SCAN single point with band energies, 6 runs (18 atoms, 120 k-points, spin-polarised): from 36 s (bands at 42 k-points) to 4.0 min (bands at 252 k-points) on 16 vCPUs (Intel Xeon), summing to 14 min.", "BoltzTraP2, band interpolation and Boltzmann transport (18 atoms, 5 bands, 520 irreducible k-points): 5 s on 4 vCPUs (AMD EPYC).", "Together these used 3.6 vCPU-hours."]}}